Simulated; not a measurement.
{"series": "Reactions of TaHCl4 in the gas: exchange at Ta–Cl", "what_changes": "the other molecule", "about": "These values are gathered from the members' own records, and the series may have further members that aren't given here. A pair of members is compared in the methods that have both. The methods disagree on it if two put it in opposite orders, each by more than any stated margin, and it's otherwise too close to tell if one is within that margin. Signs are counted likewise. A percentage is null where the mean size is within the margin. Agreement between methods doesn't show that they're right.", "quantities": [{"quantity": "the reaction's enthalpy at 298 K, in kJ/mol", "methods_and_checks": ["Single points in def2-TZVPD in PySCF, on ωB97X-D3(BJ) structures (or in a few cases ωB97X-V's) that the learned potential OrbMol-v2 proposed, with harmonic thermal terms. Each is one reaction of free molecules in the gas, which was listed by rule, and the pair may react faster in another way. Against measurements on small molecules, ωB97M-V missed three of our five marks. Its reaction enthalpies are off by 7 kJ/mol on average (8%) in 27 cases with no transition metal, which passed, and by 20 (24%) in 14 with one, which missed. Its 16 rates of abstraction are off threefold on average, which passed. Its 12 other rates are off twentyfold, and their changes between like cases by 106%, which missed. The worst are its only two of transition metals: Ti(NMe2)4 with NH3 is ten million times too slow, for no known reason, and Fe(CO)4 with H2, which changes spin, 20,000 times too fast. Its 20 activation energies are off by 7 kJ/mol (42%), which missed. In that order CCSD(T), which lacks that Ti case, is off by 6%, 16%, elevenfold, eightfold and 21%. Four more cases have no calculated rate. Nearly all the rates are of silanes and germanes, and none is of Mo, W, Ru, Rh or Ir, nor of an exchange between centres, a silylation, an addition to an oxo or a transfer of O."], "members": [{"member": "TaHCl4 + AlH3 → TaH2Cl3 + AlH2Cl", "note": "Its own record has doubts.", "ωB97M-V": -21.4, "PW6B95-D3(BJ)": -16.0, "PBE0-D3(BJ)": -16.5, "r²SCAN-D4": -15.8}, {"member": "TaHCl4 + BH3 → TaH2Cl3 + BH2Cl", "note": "Its own record has doubts.", "ωB97M-V": 42.8, "PW6B95-D3(BJ)": 45.7, "PBE0-D3(BJ)": 43.7, "r²SCAN-D4": 48.2}, {"member": "TaHCl4 + H2 → TaH2Cl3 + HCl", "ωB97M-V": 129.4, "PW6B95-D3(BJ)": 137.3, "PBE0-D3(BJ)": 133.0, "r²SCAN-D4": 143.3}, {"member": "TaHCl4 + SiH4 → TaH2Cl3 + SiH3Cl", "ωB97M-V": 54.9, "PW6B95-D3(BJ)": 61.3, "PBE0-D3(BJ)": 59.9, "r²SCAN-D4": 64.3}], "agreement": {"margin": 4.0, "all methods": {"on_each_member's_sign": {"agree": 4, "disagree": 0}, "on_each_pair's_order": {"agree": 6, "disagree": 0}}, "PW6B95-D3(BJ) against ωB97M-V": {"on_each_member's_sign": {"agree": 4, "disagree": 0}, "on_each_pair's_order": {"agree": 6, "disagree": 0}, "mean_difference": 5.65, "mean_absolute_difference_as_percent_of_the_mean_size": 9.1, "mean_absolute_difference_in_changes_between_members_as_percent_of_their_mean_size": 3.4}, "PBE0-D3(BJ) against ωB97M-V": {"on_each_member's_sign": {"agree": 4, "disagree": 0}, "on_each_pair's_order": {"agree": 6, "disagree": 0}, "mean_difference": 3.6, "mean_absolute_difference_as_percent_of_the_mean_size": 5.8, "mean_absolute_difference_in_changes_between_members_as_percent_of_their_mean_size": 2.9}, "r²SCAN-D4 against ωB97M-V": {"on_each_member's_sign": {"agree": 4, "disagree": 0}, "on_each_pair's_order": {"agree": 6, "disagree": 0}, "mean_difference": 8.58, "mean_absolute_difference_as_percent_of_the_mean_size": 13.8, "mean_absolute_difference_in_changes_between_members_as_percent_of_their_mean_size": 6.3}}}, {"quantity": "the enthalpy of the fastest path's highest saddle over the free reactants at 298 K, in kJ/mol", "methods_and_checks": ["Single points in def2-TZVPD in PySCF, on ωB97X-D3(BJ) structures (or in a few cases ωB97X-V's) that the learned potential OrbMol-v2 proposed, with harmonic thermal terms. Each is one reaction of free molecules in the gas, which was listed by rule, and the pair may react faster in another way. Against measurements on small molecules, ωB97M-V missed three of our five marks. Its reaction enthalpies are off by 7 kJ/mol on average (8%) in 27 cases with no transition metal, which passed, and by 20 (24%) in 14 with one, which missed. Its 16 rates of abstraction are off threefold on average, which passed. Its 12 other rates are off twentyfold, and their changes between like cases by 106%, which missed. The worst are its only two of transition metals: Ti(NMe2)4 with NH3 is ten million times too slow, for no known reason, and Fe(CO)4 with H2, which changes spin, 20,000 times too fast. Its 20 activation energies are off by 7 kJ/mol (42%), which missed. In that order CCSD(T), which lacks that Ti case, is off by 6%, 16%, elevenfold, eightfold and 21%. Four more cases have no calculated rate. Nearly all the rates are of silanes and germanes, and none is of Mo, W, Ru, Rh or Ir, nor of an exchange between centres, a silylation, an addition to an oxo or a transfer of O."], "members": [{"member": "TaHCl4 + H2 → TaH2Cl3 + HCl", "ωB97M-V": 132.6, "PW6B95-D3(BJ)": 136.9, "PBE0-D3(BJ)": 126.6, "r²SCAN-D4": 133.3}, {"member": "TaHCl4 + SiH4 → TaH2Cl3 + SiH3Cl", "ωB97M-V": 85.0, "PW6B95-D3(BJ)": 81.7, "PBE0-D3(BJ)": 79.7, "r²SCAN-D4": 87.7}], "agreement": {"margin": 4.0, "all methods": {"on_each_member's_sign": {"agree": 2, "disagree": 0}, "on_each_pair's_order": {"agree": 1, "disagree": 0}}, "PW6B95-D3(BJ) against ωB97M-V": {"on_each_member's_sign": {"agree": 2, "disagree": 0}, "on_each_pair's_order": {"agree": 1, "disagree": 0}, "mean_difference": 0.5, "mean_absolute_difference_as_percent_of_the_mean_size": 3.5, "mean_absolute_difference_in_changes_between_members_as_percent_of_their_mean_size": 16.0}, "PBE0-D3(BJ) against ωB97M-V": {"on_each_member's_sign": {"agree": 2, "disagree": 0}, "on_each_pair's_order": {"agree": 1, "disagree": 0}, "mean_difference": -5.65, "mean_absolute_difference_as_percent_of_the_mean_size": 5.2, "mean_absolute_difference_in_changes_between_members_as_percent_of_their_mean_size": 1.5}, "r²SCAN-D4 against ωB97M-V": {"on_each_member's_sign": {"agree": 2, "disagree": 0}, "on_each_pair's_order": {"agree": 1, "disagree": 0}, "mean_difference": 1.7, "mean_absolute_difference_as_percent_of_the_mean_size": 1.6, "mean_absolute_difference_in_changes_between_members_as_percent_of_their_mean_size": 4.2}}}]}